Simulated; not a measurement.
{"series": "Ordered monolayers: R = phenyl; Ge(111), with one H on each top Ge atom; 4.81 molecules per nm²", "what_changes": "the head", "about": "These values are gathered from the members' own records, and the series may have further members that aren't given here. A pair of members is compared in the methods that have both. The methods disagree on it if two put it in opposite orders, each by more than any stated margin, and it's otherwise too close to tell if one is within that margin. Signs are counted likewise. A percentage is null where the mean size is within the margin. Agreement between methods doesn't show that they're right.", "quantities": [{"quantity": "the energy of the equation, per molecule, in eV", "methods_and_checks": ["Plane-wave PAW DFT in VASP 6.6.1, at 0 K with no vibrations. rev-vdW-DF2 relaxed the structures, and r²SCAN+rVV10, optB88-vdW and BEEF-vdW are single points on those. These calculations missed our marks against measured monolayers, as their changes of work function are off by 69 to 87%, mostly too negative, and their energies are unchecked. A second, harder search of 55 random layers found a packing over 0.1 eV lower for 3 of them, by up to 0.3 eV (16%). It moved their changes of work function, which depend strongly on the packing, by about 0.14 eV (12%) on average, and by up to 1.6 eV."], "members": [{"member": "Ge–H* + R–CH=CH₂ → Ge–CH₂CH₂R*", "rev-vdW-DF2": -1.41, "r²SCAN+rVV10": -1.55, "optB88-vdW": -1.58, "BEEF-vdW": -1.0}, {"member": "Ge–H* + R–C≡CH → Ge–CH=CHR*", "rev-vdW-DF2": -2.21, "r²SCAN+rVV10": -2.36, "optB88-vdW": -2.37, "BEEF-vdW": -1.88}], "agreement": {"margin": 0.1, "all methods": {"on_each_member's_sign": {"agree": 2, "disagree": 0}, "on_each_pair's_order": {"agree": 1, "disagree": 0}}, "r²SCAN+rVV10 against rev-vdW-DF2": {"on_each_member's_sign": {"agree": 2, "disagree": 0}, "on_each_pair's_order": {"agree": 1, "disagree": 0}, "mean_difference": -0.145, "mean_absolute_difference_as_percent_of_the_mean_size": 8.0, "mean_absolute_difference_in_changes_between_members_as_percent_of_their_mean_size": 1.2}, "optB88-vdW against rev-vdW-DF2": {"on_each_member's_sign": {"agree": 2, "disagree": 0}, "on_each_pair's_order": {"agree": 1, "disagree": 0}, "mean_difference": -0.165, "mean_absolute_difference_as_percent_of_the_mean_size": 9.1, "mean_absolute_difference_in_changes_between_members_as_percent_of_their_mean_size": 1.3}, "BEEF-vdW against rev-vdW-DF2": {"on_each_member's_sign": {"agree": 2, "disagree": 0}, "on_each_pair's_order": {"agree": 1, "disagree": 0}, "mean_difference": 0.37, "mean_absolute_difference_as_percent_of_the_mean_size": 20.4, "mean_absolute_difference_in_changes_between_members_as_percent_of_their_mean_size": 10.0}}}, {"quantity": "the change of work function, in eV", "methods_and_checks": ["Plane-wave PAW DFT in VASP 6.6.1, at 0 K with no vibrations. rev-vdW-DF2 relaxed the structures, and r²SCAN+rVV10, optB88-vdW and BEEF-vdW are single points on those. These calculations missed our marks against measured monolayers, as their changes of work function are off by 69 to 87%, mostly too negative, and their energies are unchecked. A second, harder search of 55 random layers found a packing over 0.1 eV lower for 3 of them, by up to 0.3 eV (16%). It moved their changes of work function, which depend strongly on the packing, by about 0.14 eV (12%) on average, and by up to 1.6 eV."], "members": [{"member": "Ge–H* + R–CH=CH₂ → Ge–CH₂CH₂R*", "rev-vdW-DF2": -0.66, "r²SCAN+rVV10": -0.64, "optB88-vdW": -0.67, "BEEF-vdW": -0.68}, {"member": "Ge–H* + R–C≡CH → Ge–CH=CHR*", "rev-vdW-DF2": -1.0, "r²SCAN+rVV10": -1.02, "optB88-vdW": -1.01, "BEEF-vdW": -1.02}], "agreement": {"margin": 0.3, "all methods": {"on_each_member's_sign": {"agree": 2, "disagree": 0}, "on_each_pair's_order": {"agree": 1, "disagree": 0}}, "r²SCAN+rVV10 against rev-vdW-DF2": {"on_each_member's_sign": {"agree": 2, "disagree": 0}, "on_each_pair's_order": {"agree": 1, "disagree": 0}, "mean_difference": 0.0, "mean_absolute_difference_as_percent_of_the_mean_size": 2.4, "mean_absolute_difference_in_changes_between_members_as_percent_of_their_mean_size": 11.8}, "optB88-vdW against rev-vdW-DF2": {"on_each_member's_sign": {"agree": 2, "disagree": 0}, "on_each_pair's_order": {"agree": 1, "disagree": 0}, "mean_difference": -0.01, "mean_absolute_difference_as_percent_of_the_mean_size": 1.2, "mean_absolute_difference_in_changes_between_members_as_percent_of_their_mean_size": 0.0}, "BEEF-vdW against rev-vdW-DF2": {"on_each_member's_sign": {"agree": 2, "disagree": 0}, "on_each_pair's_order": {"agree": 1, "disagree": 0}, "mean_difference": -0.02, "mean_absolute_difference_as_percent_of_the_mean_size": 2.4, "mean_absolute_difference_in_changes_between_members_as_percent_of_their_mean_size": 0.0}}}]}